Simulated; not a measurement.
{"subject": "Diffusion of Mg along the coincidence interface of Cu(111) with Si-terminated 3C-SiC(111)", "series": ["Solutes and the host's own atoms diffusing along the coincidence interface of Cu(111) with Si-terminated 3C-SiC(111), in which the moving element changes", "Diffusion of Mg along interfaces of Cu (fcc), in which the liner or cap changes"], "method": "Plane-wave PAW r²SCAN, at a cutoff of 450 eV, with no spin–orbit coupling, zero-point energy, tunnelling or entropy. The periodic cell has 163 sites and one defect, 9.1 Å from its images. Its size is fixed, as are the atoms at its second interface, 14.4 Å away through the Cu and 10.3 Å on the other side. The perfect crystal's cell has 108 sites, and meshes that are about as dense. A learned potential proposed the defect's forms and the hops between them, some of several atoms at once, from 4.5 Å into the Cu, where heights are negative, to 1.0 Å beyond the interface. The guest wasn't tried on the sites of the SiC or inside that, where it may lie lower. An optimiser of ours then relaxed on r²SCAN's forces the forms that might be lowest, and the forms and saddles of the lowest routes, aiming at 0.03 eV/Å, on 6 k-points and with a Gaussian smearing of 0.25 eV. Those runs had no spin. It passed by those of the host's hops that the potential, corrected by the case's DFT results, put about 0.3 eV or more under their route's top. Hops in which atoms pass from site to site in a ring round the cell were left out. Each relaxed hop was traced from end to end, in steps that move no atom by more than about 1 Å, so a short one may have no points but its ends and its top. No frequencies were calculated. Each energy is a single point on 34 k-points, with a search for lower electronic states, extrapolated from a smearing of 0.15 eV. There the program solves a few k-points and interpolates to the rest, and the search's trials take a coarser mesh. The other methods are such single points on r²SCAN's deciding structures, on 34 k-points, scaled to their own volume of Cu: PBEsol (390 eV, lengths × 0.9964) and RPBE (390 eV, lengths × 1.0269). Lengths, charges and moments are r²SCAN's. A route is a chain of hops that carries Mg on without end, at least partly along the named direction, and its migration barrier is its highest point over that defect's lowest form. A guest and its vacancy or extra atom travel together, within about half the cell's width, so routes on which they part are left out. Each activation energy counts from the lowest state in its own cell, so where the interface binds the mover it can have a higher one than the crystal and still carry more. An activation energy adds the cost of forming that defect from the lowest state of Mg in the same cell, with the host's atoms taken from or given to the perfect crystal.", "known_errors": "In random cases without a gap, a second search, twice as hard and on another potential, changed the easiest direction's value by 0.03 eV on average (2% of the mean value), and by over 0.1 eV in 4 of 32, and the other direction's by 0.02 eV on average (1% of the mean value), and by over 0.1 eV in 3 of 32. In tests, mostly of metals' grain boundaries, a new search in a cell of about twice the area changed the easiest direction's value by 0.15 eV on average (8% of the mean value), and by over 0.1 eV in 7 of 12, and the other direction's by 0.13 eV on average (6% of the mean value), and by over 0.1 eV in 3 of 11. One ordered boundary or interface at 0 K isn't a real one, which is more disordered and has many routes.", "lab_check": "This sort missed its lab check, of activation energies along wires' interfaces. Differences between liners or caps were off by 0.39 eV, or 128% of their measured size. Real liners and caps are often amorphous, and ours are crystals.", "clean_interface": {"method": "r²SCAN", "surface_cells_of_wire_and_partner": [13, 9], "angle_between_their_shortest_lattice_vectors_deg": 13.9, "wire_strain_percent": 0, "partner_principal_strains_percent": [-1.4, -1.4], "wire_thickness_A": 14.4, "partner_thickness_A": 10.3, "wire_atoms_in_a_full_layer": 13, "wire_atoms_added_at_the_interface": 0, "wires_outer_layers": [{"atoms": 13, "spacing_from_the_partners_first_layer_A": 2.2}], "pairs_across_the_interface": {"Cu-C": {"shortest_A": 2.81}, "Cu-Si": {"shortest_A": 2.33, "within_2.92_A": {"pairs_per_nm2": 26.4, "mean_A": 2.55}}}, "work_of_separation_J_m2": 3.3, "work_of_parting_one_layer_within_the_wire_J_m2": 2.95, "found_by": "learned potentials' searches over translations and the number of the wire's atoms, with the lowest forms relaxed in r²SCAN. The orientation and termination were chosen, and the interface was kept sharp."}, "in_the_perfect_crystal": [{"defect": "Mg on a site", "searched": {"PET-MAD": {"starts": 5, "forms": 1}, "r²SCAN": {"forms": 1}}, "forms": [{"form": "A", "Mg": {"neighbours_A": {"Cu": [2.58, 2.58, 2.58, 2.58, 2.58, 2.58, 2.58, 2.58, 2.58, 2.58, 2.58, 2.58]}, "next_atom_beyond_those_A": 3.57, "Voronoi_volume_A3": 12.2, "from_the_nearest_Cu_site_A": 0.0, "Bader_charge_e": 1.59}, "over_the_lowest_form_eV": {"r²SCAN": 0.0}}], "lowest_form_over_the_lowest_state_of_Mg_here_eV": {"r²SCAN": 0.0, "PBEsol": 0.0, "RPBE": 0.0}}, {"defect": "Mg in place of Cu, with one Cu vacancy", "searched": {"PET-MAD": {"starts": 20, "forms": 6, "paths": 9}, "r²SCAN": {"forms": 2, "paths": 2, "further_tops_looked_at": 1}}, "forms": [{"form": "A", "Mg": {"neighbours_A": {"Cu": [2.53, 2.53, 2.53, 2.53, 2.57, 2.57, 2.66, 2.66, 2.66, 2.66, 2.74]}, "next_atom_beyond_those_A": 3.36, "Voronoi_volume_A3": 13.7, "from_the_nearest_Cu_site_A": 0.22, "Bader_charge_e": 1.58}, "emptiest_Cu_site_before_it_was_emptied": {"neighbours_A": {"Cu": [2.53, 2.53, 2.53, 2.53, 2.53, 2.53, 2.53, 2.53, 2.53, 2.53, 2.53, 2.53]}, "next_atom_beyond_those_A": 3.58, "Voronoi_volume_A3": 11.4}, "nearest_atom_to_that_site_now_A": 2.31, "Mg_to_that_A": 2.31, "over_the_lowest_form_eV": {"r²SCAN": 0.0}}, {"form": "B", "Mg": {"neighbours_A": {"Cu": [2.57, 2.58, 2.58, 2.58, 2.58, 2.58, 2.58, 2.59, 2.59, 2.59, 2.59, 2.59]}, "next_atom_beyond_those_A": 3.55, "Voronoi_volume_A3": 12.2, "from_the_nearest_Cu_site_A": 0.02, "Bader_charge_e": 1.59}, "emptiest_Cu_site_before_it_was_emptied": {"neighbours_A": {"Cu": [2.53, 2.53, 2.53, 2.53, 2.53, 2.53, 2.53, 2.53, 2.53, 2.53, 2.53, 2.53]}, "next_atom_beyond_those_A": 3.58, "Voronoi_volume_A3": 11.4}, "nearest_atom_to_that_site_now_A": 2.46, "Mg_to_that_A": 4.36, "over_the_lowest_form_eV": {"r²SCAN": 0.14}}], "lowest_form_over_the_lowest_state_of_Mg_here_eV": {"r²SCAN": 1.02, "PBEsol": 1.09, "RPBE": 0.89}, "main_hops": [{"hop": 1, "between_forms": ["A", "A"], "atoms_that_move_A": [["Mg", 2.08]], "Mg_at_the_top": {"neighbours_A": {"Cu": [2.42, 2.42, 2.42, 2.42, 2.77, 2.77, 2.77, 2.77]}, "next_atom_beyond_those_A": 3.29, "Voronoi_volume_A3": 15.1, "Bader_charge_e": 1.58}, "top_over_its_two_ends_eV": {"r²SCAN": [0.35, 0.35]}, "top_over_the_lowest_form_eV": {"r²SCAN": 0.35}}, {"hop": 2, "between_forms": ["A", "B"], "atoms_that_move_A": [["Cu", 2.44]], "Cu_at_the_top": {"neighbours_A": {"Cu": [2.33, 2.34, 2.34, 2.34]}, "next_atom_beyond_those_A": 2.7, "Voronoi_volume_A3": 14.4, "Bader_charge_e": 0.04}, "top_over_its_two_ends_eV": {"r²SCAN": [0.77, 0.63]}, "top_over_the_lowest_form_eV": {"r²SCAN": 0.77}}], "lowest_route_in_any_direction": {"hops_in_a_repeat": 7, "repeat_A": 2.53, "highest_hop": 2, "migration_barrier_eV": {"r²SCAN": 0.77, "PBEsol": 0.79, "RPBE": 0.66}}}, {"defect": "Mg as an interstitial, or on a site beside an interstitial Cu atom", "not_calculated": "The learned potential put this defect's forms, and any routes that it found, over 1 eV above another's."}], "at_the_interface": [{"defect": "Mg on a site", "searched": {"PET-MAD": {"starts": 26, "forms": 10}, "r²SCAN": {"forms": 5}}, "forms": [{"form": "A", "Mg": {"height_A": -1.01, "neighbours_A": {"Cu": [2.51, 2.54, 2.58, 2.59, 2.59, 2.64, 2.64, 2.66, 2.68], "Si": [2.71, 2.75, 2.96], "C": [2.73]}, "next_atom_beyond_those_A": 3.62, "Voronoi_volume_A3": 13.0, "from_the_nearest_Cu_site_A": 0.17, "Bader_charge_e": 1.6}, "over_the_lowest_form_eV": {"r²SCAN": 0.0}}], "lowest_form_over_the_lowest_state_of_Mg_here_eV": {"r²SCAN": 0.0, "PBEsol": 0.0, "RPBE": 0.0}}, {"defect": "Mg in place of Cu, with one Cu vacancy", "searched": {"PET-MAD": {"starts": 240, "forms": 212, "paths": 528}, "r²SCAN": {"forms": 17, "paths": 16, "further_tops_looked_at": 8}}, "forms": [{"form": "A", "Mg": {"height_A": -0.99, "neighbours_A": {"Cu": [2.49, 2.49, 2.61, 2.63, 2.64, 2.77, 2.77, 2.79], "C": [2.68], "Si": [2.72, 2.74, 2.88]}, "next_atom_beyond_those_A": 3.42, "Voronoi_volume_A3": 14.8, "from_the_nearest_Cu_site_A": 0.28, "Bader_charge_e": 1.6}, "emptiest_Cu_site_before_it_was_emptied": {"height_A": -1.07, "neighbours_A": {"Cu": [2.47, 2.51, 2.51, 2.54, 2.55, 2.56, 2.57, 2.57, 2.58], "Si": [2.6, 2.74]}, "next_atom_beyond_those_A": 3.11, "Voronoi_volume_A3": 12.4}, "nearest_atom_to_that_site_now_A": 2.3, "Mg_to_that_A": 2.3, "over_the_lowest_form_eV": {"r²SCAN": 0.0}}, {"form": "B", "Mg": {"height_A": -1.0, "neighbours_A": {"Cu": [2.53, 2.54, 2.61, 2.64, 2.66, 2.67, 2.7, 2.72], "Si": [2.66, 2.8, 2.91], "C": [2.71]}, "next_atom_beyond_those_A": 3.53, "Voronoi_volume_A3": 14.6, "from_the_nearest_Cu_site_A": 0.23, "Bader_charge_e": 1.59}, "emptiest_Cu_site_before_it_was_emptied": {"height_A": -1.0, "neighbours_A": {"Cu": [2.47, 2.52, 2.52, 2.54, 2.56, 2.58, 2.6, 2.62, 2.62], "Si": [2.57, 2.69, 3.07], "C": [2.81]}, "next_atom_beyond_those_A": 3.63, "Voronoi_volume_A3": 12.4}, "nearest_atom_to_that_site_now_A": 2.37, "Mg_to_that_A": 2.43, "over_the_lowest_form_eV": {"r²SCAN": 0.09}}, {"form": "C", "Mg": {"height_A": -1.1, "neighbours_A": {"Cu": [2.48, 2.5, 2.55, 2.6, 2.64, 2.68, 2.73, 2.74], "Si": [2.73, 2.84, 2.99]}, "next_atom_beyond_those_A": 3.21, "Voronoi_volume_A3": 14.9, "from_the_nearest_Cu_site_A": 0.3, "Bader_charge_e": 1.57}, "emptiest_Cu_site_before_it_was_emptied": {"height_A": -1.0, "neighbours_A": {"Cu": [2.47, 2.52, 2.52, 2.54, 2.56, 2.58, 2.6, 2.62, 2.62], "Si": [2.57, 2.69, 3.07], "C": [2.81]}, "next_atom_beyond_those_A": 3.63, "Voronoi_volume_A3": 12.4}, "nearest_atom_to_that_site_now_A": 2.26, "Mg_to_that_A": 2.26, "over_the_lowest_form_eV": {"r²SCAN": 0.21}}, {"form": "D", "Mg": {"height_A": -1.13, "neighbours_A": {"Cu": [2.49, 2.52, 2.57, 2.57, 2.59, 2.62, 2.7, 2.85], "Si": [2.7, 2.92, 3.02]}, "next_atom_beyond_those_A": 3.23, "Voronoi_volume_A3": 14.7, "from_the_nearest_Cu_site_A": 0.41, "Bader_charge_e": 1.57}, "emptiest_Cu_site_before_it_was_emptied": {"height_A": -1.16, "neighbours_A": {"Si": [2.39], "Cu": [2.47, 2.49, 2.52, 2.52, 2.53, 2.54, 2.54, 2.55, 2.57]}, "next_atom_beyond_those_A": 3.22, "Voronoi_volume_A3": 12.3}, "nearest_atom_to_that_site_now_A": 2.16, "Mg_to_that_A": 2.16, "over_the_lowest_form_eV": {"r²SCAN": 0.39}}, {"form": "E", "Mg": {"height_A": -1.16, "neighbours_A": {"Cu": [2.52, 2.52, 2.53, 2.54, 2.57, 2.66, 2.72, 2.77], "Si": [2.61, 3.0], "C": [3.04]}, "next_atom_beyond_those_A": 3.3, "Voronoi_volume_A3": 14.8, "from_the_nearest_Cu_site_A": 0.33, "Bader_charge_e": 1.57}, "emptiest_Cu_site_before_it_was_emptied": {"height_A": -1.07, "neighbours_A": {"Cu": [2.47, 2.51, 2.51, 2.54, 2.55, 2.56, 2.57, 2.57, 2.58], "Si": [2.6, 2.74]}, "next_atom_beyond_those_A": 3.11, "Voronoi_volume_A3": 12.4}, "nearest_atom_to_that_site_now_A": 2.19, "Mg_to_that_A": 2.48, "over_the_lowest_form_eV": {"r²SCAN": 0.42}}], "lowest_form_over_the_lowest_state_of_Mg_here_eV": {"r²SCAN": 0.78, "PBEsol": 0.89, "RPBE": 0.72}, "main_hops": [{"hop": 1, "between_forms": ["D", "E"], "atoms_that_move_A": [["Mg", 2.07]], "Mg_at_the_top": {"height_A": -1.1, "neighbours_A": {"Cu": [2.37, 2.44, 2.46, 2.68, 2.73], "Si": [2.65, 2.86], "C": [2.86]}, "next_atom_beyond_those_A": 3.06, "Voronoi_volume_A3": 16.0, "Bader_charge_e": 1.58}, "top_over_its_two_ends_eV": {"r²SCAN": [0.24, 0.21]}, "top_over_the_lowest_form_eV": {"r²SCAN": 0.63}}, {"hop": 2, "between_forms": ["one that isn't listed", "one that isn't listed"], "atoms_that_move_A": [["Cu", 2.54]], "Cu_at_the_top": {"height_A": -1.04, "neighbours_A": {"Cu": [2.3, 2.34, 2.39], "Si": [2.39]}, "next_atom_beyond_those_A": 2.72, "Voronoi_volume_A3": 15.3, "Bader_charge_e": -0.01}, "top_over_the_lowest_form_eV": {"r²SCAN": 0.86}}, {"hop": 3, "between_forms": ["one that isn't listed", "one that isn't listed"], "atoms_that_move_A": [["Cu", 2.52]], "Cu_at_the_top": {"height_A": -2.02, "neighbours_A": {"Cu": [2.36, 2.36, 2.37, 2.38, 2.57, 2.77, 2.84], "Mg": [2.71]}, "next_atom_beyond_those_A": 3.17, "Voronoi_volume_A3": 14.9, "Bader_charge_e": -0.02}, "top_over_the_lowest_form_eV": {"r²SCAN": 0.87}}, {"hop": 4, "between_forms": ["one that isn't listed", "one that isn't listed"], "atoms_that_move_A": [["Cu", 2.22]], "Cu_at_the_top": {"height_A": -1.11, "neighbours_A": {"Cu": [2.27, 2.43, 2.62, 2.71], "Si": [2.37], "Mg": [2.4]}, "next_atom_beyond_those_A": 2.98, "Voronoi_volume_A3": 15.6, "Bader_charge_e": -0.21}, "top_over_the_lowest_form_eV": {"r²SCAN": 0.88}}, {"hop": 5, "between_forms": ["C", "D"], "atoms_that_move_A": [["Cu", 2.27]], "Cu_at_the_top": {"height_A": -1.2, "neighbours_A": {"Cu": [2.27, 2.41, 2.52, 2.63], "Si": [2.35], "Mg": [2.41]}, "next_atom_beyond_those_A": 3.02, "Voronoi_volume_A3": 15.3, "Bader_charge_e": -0.29}, "top_over_its_two_ends_eV": {"r²SCAN": [0.72, 0.55]}, "top_over_the_lowest_form_eV": {"r²SCAN": 0.94}}], "lowest_route_along_[-101]": {"hops_in_a_repeat": 29, "repeat_A": {"[-101]": 2.53, "[1-21]": 8.76}, "highest_hop": 5, "migration_barrier_eV": {"r²SCAN": 0.94, "PBEsol": 1.0, "RPBE": 0.71}}, "lowest_route_along_[1-21]": {"hops_in_a_repeat": 29, "repeat_A": {"[-101]": 2.53, "[1-21]": 8.76}, "highest_hop": 5, "migration_barrier_eV": {"r²SCAN": 0.94, "PBEsol": 1.0, "RPBE": 0.71}}}, {"defect": "Mg as an interstitial, or on a site beside an interstitial Cu atom", "not_calculated": "The learned potential put this defect's forms, and any routes that it found, over 1 eV above another's."}], "result": {"in the perfect crystal": {"carried_in_r²SCAN_by": "Mg in place of Cu, with one Cu vacancy", "activation_energy_eV": {"r²SCAN": 1.79, "PBEsol": 1.88, "RPBE": 1.54}}, "along [-101]": {"carried_in_r²SCAN_by": "Mg in place of Cu, with one Cu vacancy", "activation_energy_eV": {"r²SCAN": 1.71, "PBEsol": 1.89, "RPBE": 1.44}}, "along [1-21]": {"carried_in_r²SCAN_by": "Mg in place of Cu, with one Cu vacancy", "activation_energy_eV": {"r²SCAN": 1.71, "PBEsol": 1.89, "RPBE": 1.44}}, "segregation_energy_eV_negative_if_bound": {"r²SCAN": -0.27, "PBEsol": -0.22, "RPBE": -0.25}, "easiest_top_over_the_lowest_state_in_the_perfect_crystal_eV": {"r²SCAN": 1.45, "PBEsol": 1.67, "RPBE": 1.19}, "easiest_direction_less_the_perfect_crystal_eV": {"r²SCAN": -0.08, "PBEsol": 0.01, "RPBE": -0.11}, "agreement": "In r²SCAN and RPBE the activation energy is lower along the interface. In PBEsol the difference is within 0.05 eV of zero. They span 0.12 eV, or 109% of the largest.", "with_the_segregation_energy_counted": {"about": "That difference plus the segregation energy is the change in the activation energy of the flux of Mg, while it's dilute and in equilibrium with the perfect crystal. A strongly bound one soon fills its sites, and then gains less.", "easiest_direction_less_the_perfect_crystal_eV": {"r²SCAN": -0.34, "PBEsol": -0.2, "RPBE": -0.35}, "agreement": "The methods agree on the sign. In r²SCAN, PBEsol and RPBE that flux has a lower activation energy along the interface. They span 0.15 eV, or 43% of the largest."}, "log10_rates": {"about": "The common logarithm of (kT/h) exp(−E/kT), per second, with that activation energy as E. The prefactor is assumed, and entropies and correlation are left out, so it may be off by a few powers of ten.", "at_100_C": {"easiest direction": {"r²SCAN": -10.2, "PBEsol": -12.6, "RPBE": -6.6, "spread": 6.0}, "perfect crystal": {"r²SCAN": -11.3, "PBEsol": -12.5, "RPBE": -7.9, "spread": 4.6}}, "at_400_C": {"easiest direction": {"r²SCAN": 0.3, "PBEsol": -1.0, "RPBE": 2.4, "spread": 3.4}, "perfect crystal": {"r²SCAN": -0.3, "PBEsol": -0.9, "RPBE": 1.6, "spread": 2.5}}}}, "structures": {"of": "Mg in place of Cu, with one Cu vacancy, at the interface, relaxed in r²SCAN", "cell_A": [[8.8487, 2.1895, 0.0], [-6.3205, 6.5684, 0.0], [0.0, 0.0, 24.6907]], "interface_at_z_A": 12.35, "symbols": "Si Si Si Si Si Si Si Si Si C C C C C C C C C Cu Cu Cu Cu Cu Cu Cu Cu Cu Cu Cu Cu Cu Si Si Si Si Si Si Si Si Si C C C C C C C C C Si Si Si Si Si Si Si Si Si C C C C C C C C C Si Si Si Si Si Si Si Si Si C C C C C C C C C Cu Cu Cu Cu Cu Cu Cu Cu Cu Cu Cu Cu Cu Cu Cu Cu Cu Cu Cu Cu Cu Cu Cu Cu Cu Cu Cu Cu Cu Cu Cu Cu Cu Cu Cu Cu Cu Cu Cu Cu Cu Cu Cu Cu Cu Cu Cu Cu Cu Cu Cu Cu Cu Cu Cu Cu Cu Cu Cu Cu Cu Cu Cu Cu Cu Cu Cu Cu Cu Cu Cu Cu Cu Cu Cu Cu Mg", "lowest_form_A": [[-2.1, 2.19, 21.06], [-6.31, 6.56, 21.04], [0.85, 2.91, 21.06], [-4.21, 4.38, 21.06], [-3.35, 7.3, 21.06], [3.8, 3.65, 21.06], [-1.25, 5.11, 21.08], [5.92, 1.46, 21.06], [1.69, 5.83, 21.06], [-0.83, 3.4, 21.69], [1.28, 1.2, 21.67], [2.11, 4.13, 21.62], [-2.94, 5.59, 21.69], [4.23, 1.94, 21.62], [5.06, 4.87, 21.62], [0.01, 6.33, 21.69], [7.19, 2.69, 21.67], [2.94, 7.06, 21.67], [5.03, 4.46, 23.58], [3.69, 6.58, 23.55], [-6.31, 6.56, 23.5], [-1.25, 2.24, 23.5], [-2.57, 4.43, 23.49], [-3.74, 6.54, 23.5], [1.32, 2.08, 23.55], [-0.01, 4.31, 23.49], [-1.18, 6.58, 23.49], [3.9, 2.17, 23.58], [2.48, 4.3, 23.58], [1.23, 6.54, 23.5], [6.4, 2.28, 23.55], [2.91, 0.68, 13.46], [-1.25, 5.06, 13.41], [-0.39, 8.03, 13.43], [0.85, 2.92, 13.46], [1.69, 5.84, 13.44], [-6.32, 6.56, 13.46], [3.79, 3.71, 13.49], [-4.19, 4.38, 13.45], [6.76, 4.36, 13.47], [4.2, 1.95, 14.03], [-0.01, 6.31, 14.06], [7.17, 2.66, 14.14], [2.1, 4.15, 14.13], [2.96, 7.05, 14.1], [1.25, 1.21, 14.12], [5.08, 4.87, 14.13], [-2.93, 5.58, 14.11], [-0.83, 3.38, 14.13], [-2.94, 5.59, 16.01], [-0.84, 3.39, 16.02], [0.0, 6.32, 15.98], [1.26, 1.21, 16.01], [2.11, 4.14, 16.02], [2.96, 7.05, 16.0], [4.21, 1.94, 15.97], [5.07, 4.86, 16.02], [7.17, 2.67, 16.01], [-1.68, 6.81, 16.62], [0.42, 4.62, 16.64], [1.27, 7.53, 16.62], [2.54, 2.43, 16.62], [3.38, 5.35, 16.64], [-4.63, 6.08, 16.63], [5.48, 3.15, 16.62], [-2.52, 3.89, 16.65], [-0.42, 1.69, 16.64], [-2.52, 3.89, 18.54], [-0.41, 1.7, 18.53], [0.43, 4.62, 18.53], [-4.63, 6.08, 18.52], [2.54, 2.43, 18.52], [3.38, 5.35, 18.53], [-1.67, 6.81, 18.53], [5.48, 3.16, 18.53], [1.27, 7.53, 18.52], [-1.26, 5.11, 19.17], [0.85, 2.91, 19.15], [1.69, 5.84, 19.15], [-3.36, 7.29, 19.15], [3.8, 3.64, 19.14], [-4.21, 4.38, 19.16], [-0.41, 8.02, 19.15], [-2.1, 2.19, 19.15], [-6.31, 6.56, 19.14], [6.32, 3.66, 0.91], [5.05, 5.87, 0.9], [-5.04, 5.86, 0.9], [-0.0, 1.45, 0.9], [-1.28, 3.65, 0.88], [-2.5, 5.86, 0.88], [2.56, 1.46, 0.91], [1.26, 3.62, 0.9], [0.02, 5.82, 0.88], [5.1, 1.46, 0.9], [3.8, 3.65, 0.92], [2.53, 5.82, 0.91], [1.29, 8.02, 0.9], [7.6, 2.92, 2.97], [-2.52, 2.93, 2.96], [-3.77, 5.12, 2.96], [1.28, 0.73, 2.97], [0.0, 2.92, 2.96], [-1.25, 5.11, 2.95], [-2.5, 7.3, 2.96], [2.54, 2.92, 2.97], [1.28, 5.1, 2.97], [0.03, 7.29, 2.96], [5.08, 2.92, 2.97], [3.81, 5.11, 2.97], [2.55, 7.3, 2.97], [-2.51, 4.38, 5.03], [-3.76, 6.57, 5.02], [1.28, 2.2, 5.02], [0.02, 4.38, 5.04], [-1.24, 6.57, 5.03], [3.82, 2.19, 5.02], [2.55, 4.38, 5.03], [1.29, 6.56, 5.04], [6.35, 2.19, 5.03], [5.07, 4.38, 5.02], [3.82, 6.57, 5.03], [-6.3, 6.57, 5.03], [-1.25, 2.2, 5.02], [-1.25, 3.66, 7.11], [-2.5, 5.83, 7.09], [2.56, 1.47, 7.06], [1.29, 3.65, 7.09], [0.03, 5.84, 7.13], [5.09, 1.46, 7.09], [3.82, 3.65, 7.09], [2.56, 5.83, 7.09], [1.29, 8.03, 7.09], [6.35, 3.67, 7.07], [5.07, 5.84, 7.1], [-5.03, 5.84, 7.07], [0.02, 1.47, 7.07], [0.02, 2.94, 9.15], [-1.23, 5.14, 9.21], [-2.5, 7.28, 9.1], [2.58, 2.91, 9.16], [1.3, 5.09, 9.18], [0.02, 7.31, 9.2], [5.12, 2.94, 9.15], [3.82, 5.09, 9.18], [2.56, 7.29, 9.12], [7.62, 2.94, 9.11], [-2.51, 2.95, 9.17], [-3.76, 5.12, 9.15], [1.3, 0.75, 9.1], [1.24, 2.24, 11.2], [0.01, 4.43, 11.29], [2.58, 4.38, 11.36], [1.35, 6.55, 11.2], [6.49, 2.18, 11.24], [5.11, 4.4, 11.36], [3.89, 6.57, 11.2], [-6.26, 6.58, 11.12], [-1.27, 2.22, 11.2], [-2.45, 4.48, 11.29], [-3.8, 6.58, 11.18], [4.01, 2.01, 11.35]], "top_of_the_easiest_route_A": [[-2.1, 2.19, 21.06], [-6.31, 6.56, 21.04], [0.85, 2.91, 21.06], [-4.21, 4.38, 21.06], [-3.35, 7.3, 21.06], [3.8, 3.65, 21.06], [-1.25, 5.11, 21.08], [5.92, 1.46, 21.06], [1.69, 5.83, 21.06], [-0.83, 3.4, 21.69], [1.28, 1.2, 21.67], [2.11, 4.13, 21.62], [-2.94, 5.59, 21.69], [4.23, 1.94, 21.62], [5.06, 4.87, 21.62], [0.01, 6.33, 21.69], [7.19, 2.69, 21.67], [2.94, 7.06, 21.67], [5.03, 4.46, 23.58], [3.69, 6.58, 23.55], [-6.31, 6.56, 23.5], [-1.25, 2.24, 23.5], [-2.57, 4.43, 23.49], [-3.74, 6.54, 23.5], [1.32, 2.08, 23.55], [-0.01, 4.31, 23.49], [-1.18, 6.58, 23.49], [3.9, 2.17, 23.58], [2.48, 4.3, 23.58], [1.23, 6.54, 23.5], [6.4, 2.28, 23.55], [2.94, 0.72, 13.47], [-1.31, 5.1, 13.48], [-0.44, 7.98, 13.45], [0.85, 2.87, 13.48], [1.71, 5.78, 13.43], [-6.32, 6.54, 13.45], [3.8, 3.6, 13.46], [-4.21, 4.36, 13.46], [6.76, 4.34, 13.45], [4.22, 1.91, 14.14], [0.01, 6.29, 14.09], [7.16, 2.64, 14.1], [2.12, 4.09, 14.11], [2.95, 7.02, 14.1], [1.26, 1.18, 14.13], [5.07, 4.84, 14.1], [-2.97, 5.58, 14.14], [-0.84, 3.39, 14.11], [-2.95, 5.58, 16.03], [-0.84, 3.39, 16.01], [0.01, 6.3, 16.0], [1.26, 1.19, 16.02], [2.12, 4.11, 16.0], [2.95, 7.03, 16.0], [4.22, 1.92, 16.02], [5.06, 4.84, 16.01], [7.16, 2.65, 16.0], [-1.67, 6.79, 16.64], [0.43, 4.6, 16.63], [1.27, 7.52, 16.62], [2.53, 2.41, 16.64], [3.38, 5.33, 16.63], [-4.64, 6.06, 16.64], [5.48, 3.14, 16.64], [-2.52, 3.87, 16.64], [-0.42, 1.68, 16.63], [-2.52, 3.88, 18.54], [-0.42, 1.69, 18.52], [0.43, 4.61, 18.53], [-4.63, 6.07, 18.53], [2.53, 2.42, 18.53], [3.38, 5.34, 18.53], [-1.67, 6.8, 18.54], [5.48, 3.15, 18.53], [1.27, 7.53, 18.52], [-1.26, 5.1, 19.17], [0.84, 2.9, 19.16], [1.69, 5.83, 19.15], [-3.36, 7.28, 19.16], [3.8, 3.64, 19.15], [-4.21, 4.37, 19.16], [-0.41, 8.02, 19.16], [-2.1, 2.18, 19.15], [-6.32, 6.56, 19.14], [6.32, 3.69, 0.91], [5.06, 5.89, 0.9], [-5.04, 5.88, 0.9], [-0.0, 1.48, 0.9], [-1.27, 3.68, 0.87], [-2.5, 5.88, 0.87], [2.56, 1.49, 0.91], [1.26, 3.64, 0.9], [0.02, 5.84, 0.87], [5.11, 1.48, 0.9], [3.81, 3.67, 0.92], [2.53, 5.84, 0.91], [1.29, 8.04, 0.9], [7.6, 2.97, 2.96], [-2.52, 2.98, 2.96], [-3.77, 5.17, 2.95], [1.28, 0.78, 2.96], [0.01, 2.96, 2.96], [-1.24, 5.16, 2.94], [-2.5, 7.35, 2.95], [2.55, 2.96, 2.97], [1.29, 5.15, 2.96], [0.04, 7.34, 2.96], [5.08, 2.97, 2.98], [3.82, 5.16, 2.97], [2.56, 7.35, 2.96], [-2.5, 4.46, 5.01], [-3.76, 6.65, 5.0], [1.29, 2.25, 5.01], [0.02, 4.45, 5.01], [-1.23, 6.65, 5.0], [3.83, 2.27, 5.04], [2.56, 4.44, 5.02], [1.3, 6.63, 5.01], [6.36, 2.26, 5.04], [5.08, 4.45, 5.03], [3.83, 6.64, 5.01], [-6.3, 6.64, 5.02], [-1.25, 2.26, 5.02], [-1.24, 3.75, 7.08], [-2.49, 5.96, 7.05], [2.57, 1.56, 7.08], [1.29, 3.72, 7.04], [0.03, 5.95, 7.05], [5.11, 1.57, 7.1], [3.83, 3.75, 7.13], [2.59, 5.92, 7.05], [1.31, 8.1, 7.1], [6.35, 3.76, 7.1], [5.1, 5.94, 7.1], [-5.02, 5.94, 7.06], [0.02, 1.54, 7.05], [0.01, 3.0, 9.1], [-1.22, 5.27, 9.12], [-2.45, 7.48, 9.14], [2.54, 3.05, 9.19], [1.3, 5.21, 8.99], [0.09, 7.4, 9.22], [5.11, 3.07, 9.2], [3.83, 5.23, 9.23], [2.61, 7.36, 9.14], [7.62, 3.0, 9.12], [-2.5, 3.07, 9.19], [-3.69, 5.29, 9.09], [1.3, 0.84, 9.11], [1.23, 2.26, 11.22], [-1.23, 6.81, 11.29], [3.77, 2.53, 11.3], [2.26, 5.7, 11.15], [6.32, 2.32, 11.25], [5.07, 4.63, 11.43], [4.16, 6.93, 11.19], [-6.32, 6.6, 11.13], [-1.28, 2.23, 11.18], [-2.34, 4.6, 11.27], [-3.67, 6.89, 11.16], [0.16, 4.53, 11.23]]}, "run_times": ["search for forms and paths on the learned potential PET-MAD, 15 runs (107 to 163 atoms): 2 to 4,138 s each on 8 vCPUs (AMD EPYC, Intel Xeon).", "search for forms and paths on the learned potential PET-MAD, 2 runs (162 to 164 atoms): 1,801 to 7,657 s each on 16 vCPUs (AMD EPYC, Intel Xeon).", "force constants on the learned potential PET-MAD, from which DFT's optimiser starts, 15 runs (162 to 163 atoms): 76 to 219 s each on 8 vCPUs (AMD EPYC, Intel Xeon).", "r²SCAN relaxations of forms, paths and saddles in the DFT code, 19 runs (162 to 163 atoms): 12 to 94 s each on one H100.", "r²SCAN single point, with a search for lower electronic states, in the DFT code, 16 runs (107 to 163 atoms): 37 to 50 s each on one H100.", "PBEsol stresses of the perfect crystal, for its lattice, in the DFT code (1 atoms): 4 s on 16 vCPUs (AMD EPYC).", "PBEsol single point, with a search for lower electronic states, in the DFT code, 4 runs (162 to 163 atoms): 25 to 27 s each on one H100.", "RPBE stresses of the perfect crystal, for its lattice, in the DFT code (1 atoms): 5 s on 16 vCPUs (AMD EPYC).", "RPBE single point, with a search for lower electronic states, in the DFT code, 4 runs (162 to 163 atoms): 26 to 35 s each on one H100.", "r²SCAN single point, with a search for lower electronic states, in the DFT code (163 atoms): 45 s on one H200.", "PBEsol single point, with a search for lower electronic states, in the DFT code (163 atoms): 28 s on one H200.", "RPBE single point, with a search for lower electronic states, in the DFT code (163 atoms): 33 s on one H200.", "r²SCAN relaxations of forms, paths and saddles in the DFT code, 5 runs (107 to 108 atoms): 139 to 314 s each on 8 vCPUs (AMD EPYC, AMD EPYC 9755, Intel Xeon).", "PBEsol single point, with a search for lower electronic states, in the DFT code, 4 runs (107 to 108 atoms): 364 to 615 s each on 8 vCPUs (AMD EPYC, AMD EPYC 9755).", "RPBE single point, with a search for lower electronic states, in the DFT code, 4 runs (107 to 108 atoms): 389 to 723 s each on 8 vCPUs (AMD EPYC, AMD EPYC 9755).", "r²SCAN single point, with a search for lower electronic states, in the DFT code (108 atoms): 371 s on 16 vCPUs (AMD EPYC)."]}